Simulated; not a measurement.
{"material": "amorphous Ge₂₁Si₁₂S₆₇", "family": "chalcogenide glasses", "design": {"Ge": 21, "As": 0, "Sb": 0, "Si": 12, "Ga": 0, "chalcogens": {"S": 100}}, "nominal_atomic_percent": {"Ge": 21, "Si": 12, "S": 67.0}, "method": "One small cell of this glass, which a learned potential quenched from the melt. r²SCAN-D3 in the DFT code relaxed the atoms without spin, in a cell whose volume the potential had set, and HSE06 was run on the result. A gap lies between a cell's highest filled and lowest empty levels at Γ. The gap without tail states leaves about four orbitals per hundred atoms out of each band. The formation energy is from the elements' crystals, with no correction. The quench is many orders of magnitude faster than any real melt's, and the glass has no hydrogen or pores, so a deposited film may be denser or lighter. This composition may crystallise or unmix when it is really melted. In tests r²SCAN-D3 lowered the potential's resting cells by 20 to 75 meV/atom, so the potential's structures are approximate.", "check_against_measurements": "None of these values has been checked against measurements.", "atoms_in_the_cell": {"Ge": 17, "S": 55, "Si": 10}, "shows_crystalline_order": false, "formation_energy_ev_per_atom": -0.414, "r2scan_gap_ev": 0.103, "r2scan_gap_without_tail_states_ev": 2.852, "hse06_gap_ev": 0.151, "hse06_gap_without_tail_states_ev": 3.565, "relaxation": {"converged": true, "steps": 23, "energy_change_ev": -0.967, "largest_force_left_ev_per_angstrom": 0.035}, "structure_from_the_learned_potential": {"cubic_cell_side_angstrom": 13.82, "positions_angstrom": {"Ge": [[4.922, 2.906, 12.122], [8.597, 7.413, 1.392], [2.036, 9.55, 12.682], [9.756, 11.935, 3.664], [8.044, 0.053, 1.426], [4.233, 10.736, 1.227], [3.082, 0.462, 6.557], [4.785, 2.453, 8.711], [9.482, 7.502, 8.75], [0.958, 4.208, 4.832], [4.189, 5.697, 10.118], [3.936, 8.691, 9.725], [10.022, 9.003, 5.682], [10.798, 10.606, 8.591], [11.969, 9.492, 2.875], [7.185, 4.981, 0.331], [3.63, 5.183, 4.454]], "S": [[9.54, 12.29, 7.863], [5.525, 4.57, 8.732], [9.069, 13.808, 4.7], [2.992, 11.624, 2.86], [5.227, 1.322, 10.581], [8.593, 10.47, 4.833], [9.327, 1.846, 1.766], [8.358, 6.172, 10.135], [9.611, 0.442, 10.761], [11.477, 9.634, 0.686], [13.549, 2.992, 6.227], [5.407, 9.787, 8.386], [5.844, 10.027, 2.62], [2.699, 3.258, 3.841], [1.978, 5.98, 5.71], [11.802, 9.519, 6.946], [2.639, 10.269, 10.659], [6.313, 3.89, 2.072], [9.185, 11.97, 1.509], [7.849, 6.79, 3.585], [4.125, 1.818, 0.103], [6.217, 1.476, 7.246], [4.255, 6.533, 2.817], [3.68, 8.851, 0.177], [11.76, 1.263, 8.451], [6.562, 7.09, 0.249], [5.046, 1.201, 5.611], [12.267, 1.12, 3.538], [11.935, 11.514, 3.851], [3.25, 4.306, 11.596], [0.267, 8.881, 2.521], [10.911, 3.728, 10.977], [4.45, 12.213, 13.377], [13.135, 4.612, 3.393], [5.574, 11.899, 5.482], [6.916, 3.911, 12.22], [0.838, 11.138, 13.705], [5.202, 7.438, 11.091], [2.695, 2.207, 7.981], [9.816, 9.265, 10.051], [3.212, 12.422, 7.943], [7.298, 0.327, 13.171], [10.973, 7.844, 4.007], [8.438, 7.934, 6.853], [1.646, 0.238, 5.072], [9.336, 5.291, 0.724], [5.635, 4.902, 5.325], [8.874, 3.156, 8.507], [2.774, 6.959, 8.909], [11.116, 6.038, 8.34], [3.473, 9.486, 5.532], [10.201, 3.243, 4.847], [12.182, 11.876, 9.793], [0.414, 8.011, 12.841], [6.045, 13.782, 2.412]], "Si": [[10.785, 13.364, 9.222], [9.816, 4.791, 9.491], [4.326, 10.915, 6.904], [5.424, 0.133, 0.362], [6.143, 5.613, 3.356], [10.174, 1.456, 3.677], [13.584, 9.396, 0.515], [4.483, 10.721, 4.107], [12.27, 3.012, 4.512], [10.294, 2.145, 9.706]]}}, "structure_relaxed_by_dft": {"cubic_cell_side_angstrom": 13.82, "positions_angstrom": {"Ge": [[5.39, 2.903, 12.105], [8.256, 7.317, 1.672], [1.747, 9.578, 12.488], [9.459, 11.725, 3.89], [7.928, 13.508, 1.407], [3.786, 10.835, 1.257], [2.926, 0.766, 6.814], [5.003, 2.661, 8.697], [9.91, 7.313, 8.778], [0.468, 4.447, 4.752], [4.582, 5.856, 10.155], [3.951, 8.741, 9.667], [10.038, 8.755, 5.685], [11.091, 10.517, 8.45], [11.791, 9.517, 2.689], [7.451, 4.83, 0.496], [3.236, 5.214, 4.308]], "S": [[10.192, 12.441, 7.833], [5.861, 4.728, 8.743], [8.869, 13.701, 4.742], [2.609, 12.006, 2.746], [5.761, 1.496, 10.428], [8.509, 10.332, 5.353], [9.46, 1.272, 1.559], [8.972, 5.91, 10.228], [10.467, 0.355, 10.849], [11.198, 9.569, 0.523], [12.926, 3.562, 6.26], [5.156, 9.873, 8.152], [5.139, 9.923, 2.775], [2.233, 3.222, 4.121], [1.554, 6.307, 5.298], [11.915, 9.31, 6.772], [2.567, 10.266, 10.543], [6.552, 3.81, 2.264], [8.594, 11.43, 1.856], [7.28, 7.058, 3.703], [4.26, 1.794, 13.666], [6.153, 1.597, 7.061], [3.963, 6.205, 2.451], [3.186, 8.945, 0.24], [12.801, 0.997, 8.705], [6.488, 6.84, 0.297], [4.754, 1.546, 5.604], [12.108, 1.125, 3.801], [11.671, 11.468, 3.758], [3.881, 4.537, 11.816], [0.082, 8.996, 2.304], [11.827, 3.658, 11.079], [4.287, 12.14, 13.355], [12.748, 4.561, 3.14], [5.307, 12.032, 5.419], [7.495, 3.541, 12.523], [0.452, 11.184, 13.337], [5.584, 7.747, 10.827], [2.839, 2.501, 8.305], [9.741, 9.302, 9.725], [3.393, 12.846, 8.2], [7.296, 13.654, 13.101], [10.727, 7.85, 3.75], [8.872, 7.216, 6.79], [1.317, 0.422, 5.515], [9.495, 5.51, 1.07], [5.243, 4.969, 5.236], [9.977, 3.07, 8.482], [2.837, 6.859, 9.163], [11.851, 6.231, 8.68], [2.67, 10.184, 5.667], [9.714, 3.214, 4.509], [12.667, 11.406, 9.754], [0.156, 7.996, 12.625], [5.917, 0.02, 2.308]], "Si": [[11.575, 13.184, 9.299], [10.663, 4.73, 9.642], [4.027, 11.252, 6.939], [5.388, 0.015, 0.236], [5.834, 5.563, 3.254], [10.006, 1.292, 3.62], [13.309, 9.411, 0.266], [3.912, 11.032, 4.137], [11.844, 3.146, 4.465], [11.284, 2.028, 9.813]]}}, "run_times": ["a learned potential's quench at 0.5 K/ps in LAMMPS, 4 melts to a run, 4 runs (400 atoms): 5,088 to 7,165 s each on 4 vCPUs (AMD EPYC, Intel Xeon).", "a learned potential's quench of 6 small cells in LAMMPS (81 atoms): 200 s on 4 vCPUs (AMD EPYC).", "r²SCAN-D3 relaxation, 6 runs (80 to 82 atoms): 71 to 868 s each on 16 vCPUs (AMD EPYC, Intel Xeon).", "r²SCAN-D3 single point, 6 runs (80 to 82 atoms): 8 to 15 s each on 16 vCPUs (AMD EPYC, Intel Xeon).", "HSE06 single point, 6 runs (80 to 82 atoms): 17 to 53 s each on 16 vCPUs (AMD EPYC, Intel Xeon)."]}